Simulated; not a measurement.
{"title": "Electromigration barriers: the Li interstitial in LiAl", "crystal": {"formula": "LiAl", "structure": "B32", "space group": "Fd-3m (227)", "r²SCAN conventional cell's edges in Å, and its angles": [6.344, 6.344, 6.344, 90.0, 90.0, 90.0]}, "method": "Plane-wave PAW DFT in our DFT code, in a periodic cell of 108 sites, at the perfect crystal's lattice at 0 K, with no spin–orbit coupling or zero-point energy. The learned potential PET-MAD proposed the starting structures, and gives none of the values. Structures and vibrations are r²SCAN's, without spin, with 0.25 eV of Gaussian smearing and k-points about 0.23 Å⁻¹ apart. Energies are single points on an interpolated mesh that is three times as fine, extrapolated from 0.15 eV of smearing to none, each with a search for lower electronic and magnetic states at 0.33 Å⁻¹. PBEsol and RPBE take those structures, scaled to their own volumes of the crystal. The smooth cutoff's middle is 360 eV in r²SCAN and 360 eV in the others. Each energy is corrected to zero pressure, by r²SCAN's stress and bulk modulus.", "lab_check": "This method missed its lab check. The main method differed from the measured values of 12 energies of vacancies' formation and migration by 12% on average; 5 elements' activation energies of self-diffusion by 3% on average; 5 elements' diffusion coefficients at high temperatures by a factor of 6.9 on average (all too low); 7 tracers' activation energies in compounds by 27% on average (5 too high); and 4 tracers' diffusion coefficients in compounds by a factor of 110 on average (all too low). Those are in Al, Co, Cu, Mo, MoSi2, Ni2Si, Ni3Al, NiAl, TiAl and W, and we found no firm value for Ru, Rh or Ir. Only the compounds' tracers were outside our limits. Compounds were taken as exactly stoichiometric, though a slight excess of one element can move their energies by more than these misses.", "our_tests": "In r²SCAN, in five or six crystals of high symmetry, cells of over twice the size moved 24 single defects' formation energies by 2% on average (0.13 eV at most), and 10 vacancies' barriers by 2% (0.08 eV). One of those cells' 9 searches for an interstitial missed its lowest form, by 0.2 eV. Denser k-points moved such energies by under 1% on average, and prefactors by up to threefold. A second search, on another potential, repeated 20 of 20 defects' barriers, and VASP's single points differed on 13 by under 1% on average (0.04 eV at most). A search can still miss a lower form or route. ", "about": "As this defect travels it carries 1 Li atom with it. A migration barrier is the highest saddle of the lowest route found on which the defect advances without end, over the lowest form that has the same atoms, which needn't lie on that route. How much it carries depends on its number too, so the activation energy adds its formation energy, with atoms taken from or given to the bulk. That is an effective energy at 300 °C, with the chemical potentials that the bulk's single defects set at the exact composition. Rates are from classical harmonic transition-state theory, with the forms in equilibrium with each other, and are poor for barriers under about 0.15 eV. All methods use r²SCAN's vibrations of all the free atoms, in which any mode under 1.0 THz counts as that, but for a saddle's unstable one. Diffusion is that of a walk on the listed hops. A hop with no prefactor of its own takes that of r²SCAN's limiting one, and a form with no vibrations of its own takes the entropy of r²SCAN's lowest. The walk's count of parallel paths can be threefold off. The temperatures stand for a working chip, an accelerated test and the hottest step in making its wiring, at zero pressure. The current's force isn't calculated here. Lengths are in Å, volumes in Å³, charges in e and moments in μB. Bader charges are rough, and are left out where the program found their basins unstable.", "search": {"about": "The potential tried the extra atom's hops, alone and in exchange with a neighbour. The defect could have at most two further misplaced atoms or empty sites, within about 5 Å. It sought no saddle over 7 eV. r²SCAN screened the likely hops by single points, and refined the lowest routes by climbing-image elastic bands.", "on the potential": {"forms": 3, "elastic bands": 90}, "in r²SCAN": {"single points": 7, "relaxations": 2, "elastic bands": 1}}, "supercell": [[0.0, 9.5155, 9.5155], [9.5155, 0.0, 9.5155], [9.5155, 9.5155, 0.0]], "perfect crystal, in r²SCAN": {"Li": {"mean Bader charge": 0.85, "mean Bader volume": 3.7}, "Al": {"mean Bader charge": -0.85, "mean Bader volume": 28.2}}, "forms, with energies over each method's lowest": [{"form": 1, "energy, eV": {"r²SCAN": 0.0, "PBEsol": 0.0, "RPBE": 0.0}, "in r²SCAN": {"parts": [{"part": "Li interstitial", "neighbours": {"Li": "2 at 2.11", "Al": "6 at 2.61"}, "Bader charge": 0.79, "Bader volume": 3.4}], "other atoms far off any site, with that distance": [["Li", 0.74], ["Li", 0.74]], "structure": {"elements, in order": "Li55Al54", "positions": [[4.712, 4.7624, 4.7624], [3.1001, 3.1156, 3.1155], [7.9511, 7.9235, 4.779], [6.3945, 6.3568, 3.2224], [11.0875, 11.0968, 4.7794], [9.4938, 9.5195, 3.1851], [7.9511, 4.779, 7.9234], [6.3944, 3.2225, 6.3567], [11.1398, 7.9677, 7.9677], [9.5968, 6.425, 6.425], [14.2938, 11.1219, 7.9258], [12.7262, 9.5543, 6.3372], [11.0874, 4.7795, 11.0968], [9.4938, 3.1852, 9.5195], [14.2938, 7.9258, 11.1218], [12.7263, 6.3371, 9.5543], [17.4513, 11.0622, 11.0621], [15.8626, 9.4946, 9.4945], [4.8294, 7.9854, 7.9854], [3.2172, 6.3389, 6.3388], [7.9514, 11.0968, 7.9154], [6.3572, 9.5195, 6.3216], [11.0503, 14.2595, 7.8785], [9.4938, 12.6931, 6.3219], [7.9514, 7.9155, 11.0965], [6.3571, 6.3216, 9.5195], [11.0978, 11.1219, 11.1219], [9.5091, 9.5544, 9.5543], [14.2342, 14.279, 11.0622], [12.6665, 12.6907, 9.4944], [11.0503, 7.8786, 14.2595], [9.4937, 6.322, 12.6929], [14.2343, 11.0622, 14.279], [12.6666, 9.4945, 12.6906], [17.3634, 14.1916, 14.1915], [15.8209, 12.6488, 12.6487], [5.1824, 11.526, 11.5262], [2.7476, 9.0903, 9.0904], [7.9343, 14.2778, 11.0557], [6.2873, 12.6309, 9.4439], [11.1575, 17.5008, 11.1722], [9.5107, 15.854, 9.5606], [7.9341, 11.0557, 14.2777], [6.2873, 9.4438, 12.6309], [11.0954, 14.2946, 14.2946], [9.5289, 12.7379, 12.738], [14.2687, 17.431, 14.2947], [12.6916, 15.8372, 12.7006], [11.1574, 11.1721, 17.5008], [9.5106, 9.5607, 15.854], [14.2686, 14.2947, 17.4308], [12.6914, 12.7005, 15.8371], [17.4312, 17.394, 17.3941], [15.8648, 15.8374, 15.8375], [3.9647, 0.7929, 0.7926], [-0.0253, -0.063, -0.063], [4.8205, 4.7827, 1.6487], [3.2491, 3.1977, 0.0772], [7.9267, 7.9312, 1.5811], [6.3415, 6.3462, 0.0043], [4.8205, 1.6487, 4.7827], [3.2491, 0.0773, 3.1976], [8.0466, 4.8745, 4.8745], [6.5445, 3.3726, 3.3725], [11.1405, 7.9685, 4.7457], [9.5483, 6.3762, 3.1624], [7.9266, 1.5812, 7.9311], [6.3415, 0.0043, 6.3462], [11.1405, 4.7458, 7.9684], [9.5483, 3.1624, 6.3762], [14.2731, 7.9251, 7.9251], [12.6846, 6.3489, 6.3488], [1.5948, 4.725, 4.7249], [0.0116, 3.1326, 3.1326], [4.7533, 7.9312, 4.7545], [3.1761, 6.3464, 3.1697], [7.9242, 11.1037, 4.7521], [6.3479, 9.5152, 3.1757], [4.7533, 4.7546, 7.9311], [3.1761, 3.1697, 6.3463], [7.9178, 7.9685, 7.9684], [6.3346, 6.3762, 6.3762], [11.097, 11.1012, 7.9251], [9.5208, 9.5125, 6.3488], [7.9242, 4.7522, 11.1036], [6.3478, 3.1758, 9.5152], [11.097, 7.9251, 11.1011], [9.5208, 6.3488, 9.5125], [14.265, 11.0931, 11.093], [12.6954, 9.5234, 9.5234], [1.385, 7.7287, 7.7287], [-0.1172, 6.2267, 6.2266], [4.6804, 11.024, 7.9029], [3.1091, 9.4524, 6.318], [7.8967, 14.2402, 7.9385], [6.3045, 12.648, 6.355], [4.6804, 7.9031, 11.0238], [3.1091, 6.318, 9.4524], [7.9546, 11.1642, 11.1641], [6.3697, 9.5928, 9.5926], [11.1032, 14.2701, 11.0966], [9.5182, 12.6851, 9.5197], [7.8967, 7.9385, 14.2402], [6.3045, 6.3551, 12.6478], [11.1032, 11.0966, 14.2701], [9.5182, 9.5197, 12.6851], [14.2757, 14.2676, 14.2676], [12.6871, 12.6913, 12.6913], [1.5595, 1.5085, 1.5084]]}}}], "hops, with energies likewise": [{"hop": 1, "from form": 1, "to form": 1, "moves": ["Li goes 1.32 Å, from off the sites to Li's site", "Li goes 1.32 Å, from Li's site to off the sites"], "saddle, eV": {"r²SCAN": 0.14, "PBEsol": 0.13, "RPBE": 0.11}, "r²SCAN Vineyard prefactor from form 1, THz": 2.8}], "directions": {"in any direction": {"the hops in one period of r²SCAN's route, each in some orientation and sense": [1, 1], "limiting hop": {"r²SCAN": 1, "PBEsol": 1, "RPBE": 1}, "migration barrier, eV": {"r²SCAN": 0.14, "PBEsol": 0.13, "RPBE": 0.11, "spread": "0.03 eV, or 20% of their mean size"}, "r²SCAN migration volume": 1.8, "rates": {"r²SCAN unstable mode, i THz": 1.9, "r²SCAN Vineyard prefactor from form 1, in the fixed cell, THz": 2.8, "prefactor with thermal expansion, as used, THz": 4.6, "log10 of the passages over one such saddle each way, per second, over the number of defects in the lowest form": {"100 °C": {"r²SCAN": 10.8, "PBEsol": 10.9, "RPBE": 11.2, "spread": 0.4}, "300 °C": {"r²SCAN": 11.5, "PBEsol": 11.5, "RPBE": 11.7, "spread": 0.2}, "400 °C": {"r²SCAN": 11.6, "PBEsol": 11.7, "RPBE": 11.8, "spread": 0.2}}}, "log10 of the defect's own diffusion coefficient at 300 °C, in cm²/s": {"r²SCAN": -3.8, "PBEsol": -3.8, "RPBE": -3.6}, "limiting saddle, in r²SCAN": {"moving atoms": [{"element": "Li", "off the straight line": 0.11, "neighbours": {"Li": "1 at 2.10, 1 at 2.22", "Al": "1 at 2.44, 2 at 2.60, 2 at 2.71"}}, {"element": "Li", "off the straight line": 0.11, "neighbours": {"Li": "1 at 2.10, 1 at 2.22", "Al": "1 at 2.44, 2 at 2.60, 2 at 2.71"}}], "structure": {"elements, in order": "Li55Al54", "positions": [[4.8027, 4.7254, 4.7254], [2.8384, 3.4344, 3.435], [7.9728, 7.926, 4.7607], [6.4043, 6.3725, 3.1976], [11.1281, 11.0541, 4.7656], [9.5391, 9.5387, 3.1482], [7.9726, 4.7611, 7.9259], [6.4044, 3.1978, 6.3722], [11.1149, 7.9397, 7.9395], [9.5989, 6.3436, 6.3433], [14.2571, 11.1447, 7.9189], [12.7155, 9.5139, 6.3624], [11.1285, 4.765, 11.0541], [9.5388, 3.1485, 9.5384], [14.2568, 7.919, 11.1447], [12.7154, 6.3625, 9.5135], [17.441, 11.1013, 11.1011], [15.8332, 9.5292, 9.5292], [4.8027, 7.9616, 7.9614], [3.241, 6.3435, 6.3434], [7.9459, 11.1354, 7.9202], [6.4044, 9.4891, 6.3144], [11.0318, 14.3018, 7.9006], [9.4871, 12.6744, 6.3512], [7.9461, 7.9201, 11.1352], [6.4042, 6.3145, 9.4893], [11.1163, 11.1013, 11.1011], [9.5174, 9.5203, 9.5203], [14.2568, 14.2834, 11.0576], [12.6632, 12.7081, 9.494], [11.0318, 7.9007, 14.3017], [9.4874, 6.3512, 12.6742], [14.2571, 11.0577, 14.2832], [12.663, 9.4943, 12.7082], [17.4006, 14.2375, 14.2372], [15.8333, 12.6732, 12.6731], [4.4146, 11.844, 11.8437], [2.8384, 9.2527, 9.2521], [7.9462, 14.2824, 11.067], [6.2029, 12.5724, 9.6303], [11.1284, 17.4372, 11.1482], [9.4874, 15.8513, 9.5281], [7.946, 11.067, 14.2819], [6.2028, 9.6302, 12.572], [11.115, 14.2628, 14.263], [9.5175, 12.6823, 12.6821], [14.3068, 17.4374, 14.2803], [12.7152, 15.8399, 12.6886], [11.1282, 11.1484, 17.4368], [9.4872, 9.5283, 15.8511], [14.3069, 14.2805, 17.4372], [12.7156, 12.6886, 15.8399], [17.4007, 17.4807, 17.4805], [15.8805, 15.8591, 15.8588], [4.415, 0.8432, 0.843], [0.0234, -0.0002, -0.0004], [4.7496, 4.8239, 1.6718], [3.2723, 3.1584, 0.0128], [7.9442, 7.949, 1.5836], [6.326, 6.355, 0.0342], [4.7496, 1.672, 4.8237], [3.2721, 0.0133, 3.1584], [7.9892, 4.7943, 4.794], [6.5029, 3.2273, 3.227], [11.1472, 7.9556, 4.7314], [9.5405, 6.3569, 3.1683], [7.944, 1.5837, 7.9489], [6.326, 0.0342, 6.3547], [11.1472, 4.7314, 7.9553], [9.5402, 3.1684, 6.3567], [14.2871, 7.9317, 7.9315], [12.702, 6.3436, 6.3434], [1.4589, 4.8692, 4.8692], [0.0233, 3.1718, 3.1718], [4.7606, 7.9302, 4.7566], [3.133, 6.3614, 3.2228], [7.9441, 11.1032, 4.7379], [6.3505, 9.5137, 3.1731], [4.7606, 4.7568, 7.9301], [3.133, 3.2228, 6.3614], [7.9892, 7.8927, 7.8928], [6.35, 6.3435, 6.3434], [11.1014, 11.1035, 7.9273], [9.5402, 9.5185, 6.3301], [7.9441, 4.738, 11.1032], [6.3504, 3.1733, 9.5136], [11.1016, 7.9274, 11.1034], [9.5405, 6.33, 9.5186], [14.2609, 11.1013, 11.1011], [12.6966, 9.5149, 9.5148], [1.459, 7.8179, 7.8177], [-0.1749, 6.3436, 6.3434], [4.7498, 11.0151, 7.8631], [3.133, 9.4642, 6.3254], [7.8559, 14.221, 7.9815], [6.326, 12.6528, 6.3319], [4.7495, 7.8632, 11.015], [3.133, 6.3256, 9.464], [7.9532, 11.1012, 11.1011], [6.503, 9.4596, 9.4597], [11.1015, 14.275, 11.0987], [9.5229, 12.6773, 9.5251], [7.8559, 7.9816, 14.2207], [6.3259, 6.332, 12.6526], [11.1015, 11.0989, 14.275], [9.523, 9.5252, 12.6771], [14.287, 14.2709, 14.2707], [12.6965, 12.6876, 12.6875], [1.6918, 1.5859, 1.5856]]}}}}, "for reference, copper's vacancy, calculated alike": {"migration barrier, eV": {"r²SCAN": 0.81, "PBEsol": 0.82, "RPBE": 0.69}, "activation energy, with its formation, eV": {"r²SCAN": 1.96, "PBEsol": 2.07, "RPBE": 1.68}}, "notes_on_the_results": {"doubts": ["In r²SCAN, PBEsol and RPBE one defect would take over 5% of the sites (stoichiometric) at some temperature up to 400 °C, so the dilute model gives no values there."]}, "run_times": ["r²SCAN relaxation of the crystal, and its stresses in each functional, in our DFT code (4 atoms): 29 s on 16 vCPUs (AMD EPYC).", "r²SCAN relaxation in our DFT code (108 atoms): 8 s on 16 vCPUs (AMD EPYC).", "r²SCAN single point, with a search for lower electronic states, in our DFT code, 3 runs (108 to 109 atoms): 11 to 16 s each on one H200.", "PBEsol single point, with a search for lower electronic states, in our DFT code, 3 runs (108 to 109 atoms): 11 to 20 s each on one H200.", "RPBE single point, with a search for lower electronic states, in our DFT code, 3 runs (108 to 109 atoms): 9 to 10 s each on one H200.", "r²SCAN vibrations in our DFT code, 4 runs (108 to 109 atoms): 8 to 64 s each on one H200.", "search for forms and paths on a learned potential (109 atoms): 2,654 s on 16 vCPUs (AMD EPYC).", "r²SCAN single points on proposed structures in our DFT code, 2 runs (109 atoms): 7 to 9 s each on one H200.", "r²SCAN relaxation in our DFT code, 2 runs (109 atoms): 6 to 7 s each on one H200.", "r²SCAN climbing-image elastic band in our DFT code (109 atoms): 12 s on one H200."]}